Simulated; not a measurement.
{"material": "P6₃/m Ti₃Se₄(10-10) on R32 Ga₇Te₁₀(01-12)", "family": "metals on semiconductors and insulators", "design": {"substrate": "Ga7Te10", "film": "Ti3Se4", "fit": 1}, "method": "One abrupt interface between two stoichiometric slabs in vacuum, at 0 K, with the film strained to the substrate. Indices are on the axes of each space group's standard setting. Each crystal was relaxed beforehand in r²SCAN+rVV10 in VASP. The learned potential PET-MAD ranked its faces and endings, and with D3 chose the arrangement, and but for magnetic metals and some other magnets set the film's thinning and inner displacements and each slab's far face, which DFT holds as they are. r²SCAN+rVV10 in our DFT code (PAW, 480 eV, dipole correction) relaxed up to 6 Å on each side of the interface, and the same atoms of each slab alone, for up to three pairs of endings. The values are those of the pair with the highest work of separation less the cost of its two cuts, which is the potential's less what the bare slabs gain in DFT. Band edges are those of the unstrained bulk crystals in HSE06, plus any spin–orbit shift from r²SCAN in VASP, lined up by the atoms' potentials in each slab's middle, and followed to the interface along any field there.", "check_against_measurements": {"summary": "The barriers were compared with published measurements on 249 pairs, whatever face was measured and with a pair's two barriers related by its measured gap, and were 0.45 eV off for electrons and 0.53 for holes (root mean square), with the largest misses on wide gaps. Their differences between two substrates under one metal beat predicting none, though for electrons only narrowly without the gaps of over 5 eV, but those between two metals on one substrate didn't: they were 0.44 eV off against 0.38, though 70% of those measured at 0.2 eV or more had the right sign. The works were compared with those of 62 pairs, mostly from liquid drops on ceramics or glass and then raised by 28% (the median by which the solid metals' calculated surface energies exceed their liquids' measured surface tensions), and were 0.76 J/m² too high on average, most of all on nitrides, SiC and diamond, and their differences were worse than predicting none (1.04 against 0.54 J/m²). The dipole is unchecked. Where two metals' barriers were calculated to differ by 0.65 eV or more, the measured difference was typically a third of that, so a ranking of metals is the calculation's, and may not hold in real contacts. The 25 electron barriers that were calculated at 0.6 eV or less, with 1.5 eV or more for holes, were 0.5 eV too low on average. About a fifth of the library was added after this comparison: most of its magnets, ordered alloys and semimetals, every crystal of over 24 atoms, and those with Pr, Nd or a noble gas. Eleven electron barriers with those metals, seven of them Cr's, were then 0.77 eV off, or 0.43 without Cr on BN, which was 2.2 eV too low. Three more were stopped unfinished.", "properties": {"electron barrier": {"bar": "missed, with an error in a change of substrate of 0.63 eV, against a bar of 0.40 and 1.31 for predicting no change", "least_change_taken_as_resolved": "0.65 eV"}, "hole barrier": {"bar": "missed, with an error in a change of substrate of 0.80 eV, against a bar of 0.40 and 1.71 for predicting no change", "least_change_taken_as_resolved": "0.8 eV"}}, "failed": {"a barrier's change between two metals on one substrate": "an error of 0.44 eV, against a bar of 0.40 and 0.38 for predicting no change", "work of separation": "an error in a change of 1.04 J/m², against a bar of 0.45 and 0.54 for predicting no change"}}, "known_limit": "Against measurements of liquid metals on crystals with a gap, this method's works of separation did worse than predicting no change. They are those of ideal, clean faces, and can be many times the measured ones, above all on diamond, SiC and nitrides.", "warnings": ["Only those faces of Ga₇Te₁₀ that have small cells were tried, so it may have one of lower energy.", "Nothing tests how far the two crystals would react in time, or whether this interface could be grown. Other faces, endings or oxygen contents can give very different values."], "caution": "Some of these results are doubtful; see the notes after them.", "substrate": {"formula": "Ga7Te10", "space_group": "R32", "lattice_lengths_A": [14.383, 14.383, 17.891], "face": "(01-12)", "cells_in_the_ending": 1, "outer_planes_before_relaxing": "Te, Ga₂Te at 0.7 Å, GaTe at 1.1 Å, Te₂ at 1.6 Å (the cut goes through a plane of Te₂, and leaves it partly filled, with Te)", "on_the_relaxed_bare_face": "each element's outermost atom lies at a depth of 0.0 Å for Te and 1.4 Å for Ga", "hse06_gap_eV": 1.49, "r2scan_rvv10_gap_without_spin_orbit_coupling_eV": 1.15, "spin_orbit_coupling_included": true, "bare_ionisation_energy_eV": 5.57, "bare_electron_affinity_eV": 4.08}, "film": {"formula": "Ti3Se4", "space_group": "P6_3/m", "lattice_lengths_A": [9.857, 9.857, 3.568], "face": "(10-10)", "cells_in_the_ending": 1, "outer_planes_before_relaxing": "Ti, Se at 0.7 Å, Se at 1.5 Å, Ti at 2.2 Å", "on_the_relaxed_bare_face": "each element's outermost atom lies at a depth of 0.0 Å for Ti and 0.3 Å for Se", "note": "The lattice lengths are the unstrained crystal's, and the bare levels the strained film's.", "bare_work_function_eV": 3.65}, "fit": "4 cells of Ti₃Se₄(10-10) on 1 of Ga₇Te₁₀(01-12), with [1-210] along [01-1-1], in 147.0 Å² and 248 atoms; the film is strained by +3.7% and +0.8% in the plane and −1.5% along its normal", "values": {"electron_barrier_eV": 0.48, "hole_barrier_eV": 1.01, "work_of_separation_J_per_m2": 1.05, "shortest_distance_across_A": 2.46, "interface_dipole_eV": -0.91}, "standard_errors": {"electron_barrier_eV": 0.09, "hole_barrier_eV": 0.09, "interface_dipole_eV": 0.09}, "definitions": {"electron_barrier_eV": "The substrate's conduction edge less the Fermi level.", "hole_barrier_eV": "The Fermi level less the substrate's valence edge.", "work_of_separation_J_per_m2": "The energy to part the interface into two relaxed slabs, with the film still strained.", "shortest_distance_across_A": "The shortest distance between an atom of the substrate and one of the film.", "interface_dipole_eV": "How far joining raises the film's levels against the substrate's, from where a common vacuum level puts them.", "standard_errors": "Rough allowances for tied endings, a field in a slab, charge in r²SCAN's bands or a semimetal's gap on the k-mesh. They aren't statistical, and leave out the method's own error."}, "search": ["the learned potential PET-MAD, with D3's dispersion, relaxed 96 placings of 3 pairs of endings, and has a work of separation of 1.06 J/m² for this one", "Ga₇Te₁₀ ends, before relaxing and in one cell of its face, in Te, Ga₂Te at 0.7 Å, GaTe at 1.1 Å, Te₂ at 1.6 Å (the cut goes through a plane of Te₂, and leaves it partly filled, with Te)", "Ti₃Se₄ ends, before relaxing and in one cell of its face, in Ti, Se at 0.7 Å, Se at 1.5 Å, Ti at 2.2 Å"], "other_endings": ["in the same DFT with Ti₃Se₄ ending in Se, Ti at 1.5 Å, Se₂ at 3.1 Å, which ranks 0.51 J/m² behind: electron barrier 1.04 eV, hole barrier 0.45 eV, dipole −0.08 eV and work of separation 0.58 J/m², with a bare work function of 5.04 eV for Ti₃Se₄ and Se–Ga nearest across (its joined cell's furthest atom, of Te, moved 1.38 Å; less sure, for a field in a slab, states deep in a bare slab's gap and a rearranged joined cell)", "in the same DFT with Ti₃Se₄ ending in Se₂, TiSe at 0.4 Å, Ti₂ at 1.7 Å, TiSe₂ at 3.0 Å, which ranks 0.60 J/m² behind: electron barrier 0.59 eV, hole barrier 0.90 eV, dipole +0.04 eV and work of separation 0.46 J/m², with a bare work function of 4.71 eV for Ti₃Se₄ and Se–Ga nearest across (its joined cell's furthest atom, of Te, moved 1.67 Å; less sure, for a field in a slab, states deep in a bare slab's gap and a rearranged joined cell)"], "bonding": "shortest distance across 2.46 Å (Se–Ga, the film's atom first); contacts within 1.17 times their covalent radii and 0.7 Å of both atoms' shortest: Se–Ga 0.7 per nm² at 2.46 Å, Ti–Ga 1.4 per nm² at 2.56–2.96 Å, Ti–Te 5.4 per nm² at 2.71–2.99 Å", "structure": {"cell_A": [[10.224, 0.0, 0.0], [0.0, 14.383, 0.0], [0.0, 0.0, 60.48]], "symbols": "Te Ga Ga Te Ga Te Te Te Te Ga Te Te Te Ga Te Ga Ga Ga Ga Te Ga Te Te Te Ga Te Te Te Te Ga Te Ga Ga Te Te Ga Ga Te Ga Te Te Te Te Ga Te Te Te Ga Te Ga Ga Ga Ga Te Ga Te Te Te Ga Te Te Te Te Ga Te Ga Ga Te Te Ga Ga Te Ga Te Te Te Te Ga Te Te Te Ga Te Ga Ga Ga Ga Te Ga Te Te Te Ga Te Te Te Te Ga Te Ga Ga Te Te Ga Ga Te Ga Te Te Te Te Ga Te Te Te Ga Te Ga Ga Ga Ga Te Ga Te Te Te Ga Te Te Te Te Ga Te Ga Ga Te Se Se Se Ti Ti Ti Ti Se Se Se Ti Se Se Ti Se Se Se Ti Ti Ti Ti Se Se Se Ti Se Se Ti Se Se Se Ti Ti Ti Ti Se Se Se Ti Se Se Ti Se Se Se Ti Ti Ti Ti Se Se Se Ti Se Se Ti Se Se Se Ti Ti Ti Ti Se Se Se Ti Se Se Ti Se Se Se Ti Ti Ti Ti Se Se Se Ti Se Se Ti Se Se Se Ti Ti Ti Ti Se Se Se Ti Se Se Ti Se Se Se Ti Ti Ti Ti Se Se Se Ti Se Se Ti", "substrate_atoms": 136, "positions_from_the_learned_potential_A": [[0.3, 5.99, 7.65], [9.06, 10.29, 8.76], [4.65, 3.67, 8.55], [7.86, 12.61, 8.48], [9.47, 0.11, 9.34], [7.32, 8.45, 8.88], [8.71, 2.45, 8.89], [4.73, 0.68, 9.25], [1.29, 10.12, 9.15], [1.19, 7.51, 9.41], [3.77, 7.21, 9.99], [2.02, 3.57, 10.12], [4.52, 11.44, 10.62], [6.68, 1.88, 10.47], [1.13, 13.74, 10.93], [6.94, 12.2, 11.03], [2.99, 1.35, 11.11], [8.12, 8.37, 11.34], [3.73, 4.99, 11.47], [10.02, 6.6, 11.6], [4.26, 9.13, 11.75], [6.25, 4.32, 11.3], [8.83, 10.8, 12.28], [7.22, 0.08, 12.4], [9.83, 0.29, 12.94], [9.84, 2.92, 12.99], [6.19, 7.91, 13.11], [2.18, 9.57, 13.39], [3.7, 1.23, 13.62], [1.04, 7.19, 13.85], [3.05, 5.44, 14.01], [7.16, 10.14, 14.24], [1.98, 3.02, 14.25], [0.32, 13.11, 14.86], [5.43, 11.93, 14.86], [8.88, 3.02, 15.47], [3.7, 10.14, 15.48], [7.81, 5.44, 15.7], [9.82, 7.19, 15.86], [7.16, 1.23, 16.1], [8.68, 9.57, 16.33], [4.67, 7.91, 16.61], [1.01, 2.89, 16.73], [1.06, 0.24, 16.81], [3.67, 0.0, 17.3], [2.02, 10.77, 17.46], [4.48, 4.23, 17.85], [6.59, 9.16, 17.94], [0.92, 6.57, 18.1], [6.93, 4.98, 18.19], [2.8, 8.41, 18.45], [7.96, 1.22, 18.53], [3.83, 12.18, 18.8], [9.83, 13.76, 18.88], [4.17, 1.97, 19.04], [6.27, 11.42, 19.13], [8.73, 3.58, 19.53], [7.08, 7.19, 19.68], [9.69, 7.43, 20.17], [9.75, 10.08, 20.26], [6.09, 0.72, 20.38], [2.08, 2.37, 20.65], [3.6, 8.42, 20.88], [0.93, 0.0, 21.12], [2.95, 12.63, 21.28], [7.05, 2.95, 21.5], [1.88, 10.21, 21.51], [0.21, 5.92, 22.12], [5.32, 4.74, 22.12], [8.77, 10.21, 22.74], [3.6, 2.95, 22.75], [7.7, 12.63, 22.97], [9.72, 0.0, 23.13], [7.05, 8.42, 23.37], [8.57, 2.37, 23.6], [4.56, 0.72, 23.87], [0.9, 10.08, 23.99], [0.96, 7.43, 24.08], [3.57, 7.19, 24.57], [1.92, 3.58, 24.72], [4.37, 11.42, 25.11], [6.48, 1.97, 25.21], [0.82, 13.76, 25.37], [6.82, 12.18, 25.45], [2.69, 1.22, 25.71], [7.85, 8.41, 25.8], [3.72, 4.98, 26.06], [9.72, 6.57, 26.15], [4.06, 9.16, 26.31], [6.17, 4.23, 26.4], [8.62, 10.77, 26.79], [6.98, 0.0, 26.94], [9.59, 0.24, 27.44], [9.64, 2.89, 27.52], [5.98, 7.91, 27.64], [1.97, 9.57, 27.92], [3.49, 1.23, 28.15], [0.83, 7.19, 28.39], [2.84, 5.44, 28.54], [6.94, 10.14, 28.77], [1.77, 3.02, 28.78], [0.11, 13.11, 29.39], [5.22, 11.93, 29.39], [8.66, 3.02, 30.0], [3.49, 10.14, 30.01], [7.59, 5.44, 30.24], [9.61, 7.19, 30.39], [6.95, 1.23, 30.63], [8.47, 9.57, 30.86], [4.45, 7.9, 31.13], [0.78, 2.89, 31.29], [0.76, 0.23, 31.38], [3.41, 14.38, 31.72], [1.77, 10.79, 31.98], [4.26, 4.0, 32.04], [6.33, 9.22, 32.44], [0.73, 6.58, 32.77], [6.62, 4.93, 32.64], [2.59, 8.48, 32.94], [7.77, 1.25, 33.07], [3.68, 12.2, 33.16], [9.59, 13.83, 33.48], [3.84, 1.87, 33.52], [6.07, 11.45, 33.68], [8.36, 3.67, 34.2], [6.75, 7.17, 34.15], [9.21, 7.94, 34.1], [9.1, 10.05, 35.45], [5.86, 0.79, 34.87], [2.25, 1.88, 35.69], [3.32, 8.61, 35.49], [0.11, 14.21, 36.26], [2.57, 12.51, 35.58], [6.18, 3.3, 35.75], [1.14, 10.12, 36.69], [4.1, 5.03, 35.52], [1.14, 14.15, 52.83], [4.32, 1.56, 52.74], [7.9, 1.56, 52.46], [6.1, 14.15, 52.09], [0.2, 1.56, 51.31], [3.11, 14.15, 51.22], [7.34, 1.56, 49.95], [5.48, 14.15, 49.72], [9.28, 14.15, 49.82], [2.15, 1.56, 49.65], [10.15, 1.56, 48.14], [7.69, 1.56, 47.39], [0.89, 14.14, 46.61], [8.65, 14.14, 45.87], [6.38, 14.13, 44.46], [9.44, 1.56, 44.16], [2.98, 1.54, 44.07], [1.15, 14.12, 43.99], [5.45, 1.55, 42.93], [8.22, 14.13, 42.67], [2.3, 1.55, 41.65], [0.47, 14.14, 41.53], [4.24, 14.14, 41.47], [7.27, 1.55, 41.13], [5.0, 1.55, 39.71], [2.51, 1.58, 39.07], [5.83, 14.11, 38.18], [3.46, 14.28, 37.5], [1.14, 3.36, 52.83], [4.32, 5.16, 52.74], [7.9, 5.16, 52.46], [6.1, 3.37, 52.09], [0.2, 5.16, 51.31], [3.11, 3.36, 51.22], [7.34, 5.16, 49.95], [5.48, 3.36, 49.72], [9.28, 3.36, 49.82], [2.15, 5.16, 49.65], [10.15, 5.16, 48.14], [7.69, 5.16, 47.39], [0.89, 3.35, 46.61], [8.65, 3.36, 45.87], [6.38, 3.35, 44.46], [9.44, 5.16, 44.16], [2.98, 5.14, 44.07], [1.15, 3.34, 43.99], [5.46, 5.14, 42.92], [8.22, 3.35, 42.68], [2.31, 5.15, 41.64], [0.48, 3.35, 41.53], [4.24, 3.35, 41.46], [7.3, 5.15, 41.14], [5.07, 5.13, 39.76], [2.56, 5.14, 39.02], [6.13, 3.32, 38.23], [3.62, 3.36, 37.66], [1.14, 6.96, 52.83], [4.32, 8.75, 52.74], [7.9, 8.76, 52.46], [6.1, 6.96, 52.09], [0.2, 8.75, 51.31], [3.11, 6.96, 51.22], [7.34, 8.75, 49.95], [5.48, 6.95, 49.72], [9.28, 6.96, 49.82], [2.15, 8.75, 49.65], [10.15, 8.76, 48.14], [7.69, 8.75, 47.39], [0.89, 6.95, 46.61], [8.65, 6.95, 45.87], [6.38, 6.94, 44.46], [9.44, 8.75, 44.16], [2.98, 8.74, 44.07], [1.15, 6.93, 43.99], [5.46, 8.74, 42.91], [8.23, 6.95, 42.68], [2.31, 8.73, 41.63], [0.48, 6.94, 41.52], [4.25, 6.93, 41.46], [7.3, 8.75, 41.13], [5.07, 8.76, 39.74], [2.61, 8.67, 38.99], [6.05, 6.96, 38.23], [3.74, 6.8, 37.58], [1.14, 10.55, 52.83], [4.32, 12.35, 52.74], [7.9, 12.35, 52.46], [6.1, 10.56, 52.09], [0.2, 12.35, 51.31], [3.11, 10.55, 51.22], [7.34, 12.35, 49.95], [5.48, 10.55, 49.72], [9.28, 10.55, 49.82], [2.15, 12.35, 49.65], [10.15, 12.35, 48.14], [7.69, 12.35, 47.39], [0.89, 10.55, 46.61], [8.65, 10.55, 45.87], [6.38, 10.54, 44.46], [9.44, 12.35, 44.16], [2.98, 12.33, 44.07], [1.15, 10.53, 43.99], [5.45, 12.34, 42.91], [8.22, 10.55, 42.68], [2.3, 12.36, 41.64], [0.49, 10.54, 41.52], [4.23, 10.54, 41.46], [7.28, 12.34, 41.12], [4.99, 12.32, 39.73], [2.52, 12.45, 39.03], [5.87, 10.54, 38.13], [3.46, 10.65, 37.54]], "relaxed_positions_A": [[0.3, 5.99, 7.65], [9.06, 10.29, 8.76], [4.65, 3.67, 8.55], [7.86, 12.61, 8.48], [9.47, 0.11, 9.34], [7.32, 8.45, 8.88], [8.71, 2.45, 8.89], [4.73, 0.68, 9.25], [1.29, 10.12, 9.15], [1.19, 7.51, 9.41], [3.77, 7.21, 9.99], [2.02, 3.57, 10.12], [4.52, 11.44, 10.62], [6.68, 1.88, 10.47], [1.13, 13.74, 10.93], [6.94, 12.2, 11.03], [2.99, 1.35, 11.11], [8.12, 8.37, 11.34], [3.73, 4.99, 11.47], [10.02, 6.6, 11.6], [4.26, 9.13, 11.75], [6.25, 4.32, 11.3], [8.83, 10.8, 12.28], [7.22, 0.08, 12.4], [9.83, 0.29, 12.94], [9.84, 2.92, 12.99], [6.19, 7.91, 13.11], [2.18, 9.57, 13.39], [3.7, 1.23, 13.62], [1.04, 7.19, 13.85], [3.05, 5.44, 14.01], [7.16, 10.14, 14.24], [1.98, 3.02, 14.25], [0.32, 13.11, 14.86], [5.43, 11.93, 14.86], [8.88, 3.02, 15.47], [3.7, 10.14, 15.48], [7.81, 5.44, 15.7], [9.82, 7.19, 15.86], [7.16, 1.23, 16.1], [8.68, 9.57, 16.33], [4.67, 7.91, 16.61], [1.01, 2.89, 16.73], [1.06, 0.24, 16.81], [3.67, 0.0, 17.3], [2.02, 10.77, 17.46], [4.48, 4.23, 17.85], [6.59, 9.16, 17.94], [0.92, 6.57, 18.1], [6.93, 4.98, 18.19], [2.8, 8.41, 18.45], [7.96, 1.22, 18.53], [3.83, 12.18, 18.8], [9.83, 13.76, 18.88], [4.17, 1.97, 19.04], [6.27, 11.42, 19.13], [8.73, 3.58, 19.53], [7.08, 7.19, 19.68], [9.69, 7.43, 20.17], [9.75, 10.08, 20.26], [6.09, 0.72, 20.38], [2.08, 2.37, 20.65], [3.6, 8.42, 20.88], [0.93, 0.0, 21.12], [2.95, 12.63, 21.28], [7.05, 2.95, 21.5], [1.88, 10.21, 21.51], [0.21, 5.92, 22.12], [5.32, 4.74, 22.12], [8.77, 10.21, 22.74], [3.6, 2.95, 22.75], [7.7, 12.63, 22.97], [9.72, 0.0, 23.13], [7.05, 8.42, 23.37], [8.57, 2.37, 23.6], [4.56, 0.72, 23.87], [0.9, 10.08, 23.99], [0.96, 7.43, 24.08], [3.57, 7.19, 24.57], [1.92, 3.58, 24.72], [4.37, 11.42, 25.11], [6.48, 1.97, 25.21], [0.82, 13.76, 25.37], [6.82, 12.18, 25.45], [2.69, 1.22, 25.71], [7.85, 8.41, 25.8], [3.72, 4.98, 26.06], [9.72, 6.57, 26.15], [4.06, 9.16, 26.31], [6.17, 4.23, 26.4], [8.62, 10.77, 26.79], [6.98, 0.0, 26.94], [9.59, 0.24, 27.44], [9.64, 2.89, 27.52], [5.98, 7.91, 27.64], [1.97, 9.57, 27.92], [3.49, 1.23, 28.15], [0.83, 7.19, 28.39], [2.84, 5.44, 28.54], [6.94, 10.14, 28.77], [1.77, 3.02, 28.78], [0.11, 13.11, 29.39], [5.22, 11.93, 29.39], [8.66, 3.02, 30.0], [3.49, 10.14, 30.01], [7.59, 5.44, 30.24], [9.61, 7.19, 30.39], [6.95, 1.23, 30.63], [8.47, 9.57, 30.86], [4.43, 7.89, 31.11], [0.77, 2.9, 31.28], [0.74, 0.24, 31.38], [3.39, 14.38, 31.71], [1.78, 10.77, 31.98], [4.29, 4.0, 31.99], [6.31, 9.21, 32.42], [0.7, 6.61, 32.77], [6.61, 4.97, 32.65], [2.6, 8.47, 32.95], [7.75, 1.24, 33.09], [3.64, 12.21, 33.18], [9.63, 13.87, 33.51], [3.82, 1.9, 33.49], [6.04, 11.45, 33.64], [8.24, 3.66, 34.28], [6.72, 7.2, 34.16], [9.17, 8.01, 34.05], [9.04, 10.09, 35.45], [5.79, 0.76, 34.84], [2.26, 1.89, 35.67], [3.11, 8.59, 35.51], [0.2, 14.23, 36.31], [2.58, 12.5, 35.58], [6.04, 3.25, 35.82], [1.06, 10.2, 36.68], [4.07, 5.1, 35.46], [1.14, 14.15, 52.85], [4.31, 1.56, 52.77], [7.9, 1.57, 52.49], [6.09, 14.15, 52.11], [0.2, 1.56, 51.34], [3.11, 14.15, 51.24], [7.33, 1.56, 49.98], [5.47, 14.15, 49.75], [9.27, 14.15, 49.84], [2.15, 1.56, 49.67], [10.14, 1.57, 48.16], [7.68, 1.56, 47.42], [0.88, 14.14, 46.63], [8.64, 14.15, 45.89], [6.38, 14.13, 44.49], [9.43, 1.56, 44.18], [2.97, 1.54, 44.1], [1.14, 14.13, 44.02], [5.44, 1.55, 42.95], [8.25, 14.14, 42.71], [2.35, 1.56, 41.64], [0.51, 14.14, 41.55], [4.25, 14.14, 41.48], [7.28, 1.54, 41.16], [5.01, 1.52, 39.71], [2.54, 1.6, 39.03], [5.96, 14.13, 38.16], [3.56, 14.29, 37.48], [1.14, 3.36, 52.85], [4.31, 5.16, 52.77], [7.9, 5.16, 52.49], [6.09, 3.37, 52.11], [0.2, 5.16, 51.34], [3.11, 3.36, 51.24], [7.33, 5.16, 49.98], [5.47, 3.36, 49.75], [9.27, 3.36, 49.84], [2.15, 5.16, 49.67], [10.14, 5.16, 48.16], [7.68, 5.16, 47.42], [0.88, 3.36, 46.63], [8.64, 3.36, 45.89], [6.38, 3.35, 44.49], [9.43, 5.16, 44.18], [2.97, 5.14, 44.1], [1.14, 3.34, 44.02], [5.44, 5.14, 42.95], [8.25, 3.35, 42.71], [2.35, 5.13, 41.64], [0.51, 3.35, 41.55], [4.28, 3.35, 41.45], [7.3, 5.15, 41.17], [5.06, 5.14, 39.73], [2.59, 5.12, 39.0], [6.19, 3.31, 38.28], [3.67, 3.38, 37.58], [1.14, 6.96, 52.85], [4.31, 8.75, 52.77], [7.9, 8.76, 52.49], [6.09, 6.96, 52.11], [0.2, 8.75, 51.34], [3.11, 6.96, 51.24], [7.33, 8.75, 49.98], [5.47, 6.96, 49.75], [9.27, 6.96, 49.84], [2.15, 8.75, 49.67], [10.14, 8.76, 48.16], [7.68, 8.75, 47.42], [0.88, 6.95, 46.63], [8.64, 6.95, 45.89], [6.38, 6.94, 44.49], [9.43, 8.75, 44.18], [2.97, 8.74, 44.1], [1.14, 6.93, 44.02], [5.44, 8.75, 42.93], [8.25, 6.95, 42.72], [2.35, 8.74, 41.64], [0.52, 6.94, 41.55], [4.27, 6.93, 41.47], [7.31, 8.73, 41.15], [5.1, 8.7, 39.72], [2.65, 8.64, 38.99], [6.09, 6.94, 38.18], [3.75, 6.78, 37.55], [1.14, 10.55, 52.85], [4.31, 12.35, 52.77], [7.9, 12.35, 52.49], [6.09, 10.56, 52.11], [0.2, 12.35, 51.34], [3.11, 10.55, 51.24], [7.33, 12.35, 49.98], [5.47, 10.55, 49.75], [9.27, 10.55, 49.84], [2.15, 12.35, 49.67], [10.14, 12.35, 48.16], [7.68, 12.35, 47.42], [0.88, 10.55, 46.63], [8.64, 10.55, 45.89], [6.38, 10.54, 44.49], [9.43, 12.35, 44.18], [2.97, 12.33, 44.1], [1.14, 10.53, 44.02], [5.44, 12.33, 42.94], [8.24, 10.55, 42.7], [2.34, 12.34, 41.64], [0.52, 10.54, 41.53], [4.27, 10.54, 41.44], [7.28, 12.35, 41.15], [5.03, 12.41, 39.71], [2.57, 12.45, 39.0], [5.84, 10.56, 38.15], [3.45, 10.6, 37.52]], "largest_force_eV_per_A": 0.074}, "notes_on_the_results": {"warnings": ["The slab of Ga₇Te₁₀ carries a field, by which its levels are put 0.62 eV lower at the interface than in its middle. The values are less sure for that.", "Alone, the slab of Ga₇Te₁₀ has states deep in its gap, as a face that isn't fully reconstructed does. Its bare levels, the dipole and the work may therefore be far from a real surface's, and so may the line-up where the crystals hardly bond.", "The joined cell has rearranged, moving an atom of Te in Ga₇Te₁₀ by 1.6 Å, and another search could end elsewhere."]}, "run_times": ["structure search with the learned potential PET-MAD and D3 (248 atoms): 910 s on 16 vCPUs (AMD EPYC).", "r²SCAN+rVV10 potentials and edges of a bulk crystal in our DFT code (34 atoms): 32 s on 16 vCPUs (Intel Xeon).", "HSE06 band edges of a bulk crystal in our DFT code (34 atoms): 57 s on 60 vCPUs (AMD EPYC).", "r²SCAN+rVV10 relaxation of a slab in our DFT code, 3 runs (248 atoms): 1,173 to 2,270 s each on 60 vCPUs (Intel Xeon).", "r²SCAN+rVV10 single point of a slab in our DFT code, 3 runs (248 atoms): 584 to 1,080 s each on 60 vCPUs (AMD EPYC, Intel Xeon).", "r²SCAN+rVV10 relaxation of a slab in our DFT code, 4 runs (112 to 136 atoms): 157 to 661 s each on 16 vCPUs (Intel Xeon).", "r²SCAN+rVV10 single point of a slab in our DFT code, 4 runs (112 to 136 atoms): 166 to 426 s each on 16 vCPUs (Intel Xeon).", "r²SCAN+rVV10 relaxation of a slab in our DFT code, with no result as it stopped with an error, 6 runs: 517 to 824 s each on 16 vCPUs (Intel Xeon)."]}